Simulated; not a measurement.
{"property": "how strain changes a point defect's energies", "host": "wurtzite BeO", "formula": "BeO", "defect": "F on a site of O paired with an interstitial H", "symbol": "F_O–H_i", "method": "Plane-wave PAW DFT, in a supercell of 224 sites with one k-point away from Γ, Gaussian smearing of 0.01 eV and no symmetry, at 0 K and without vibrations, dispersion or spin–orbit coupling. Each charge starts from its own lowest site, structure and spin, which a search of many sites, rebonded shapes and random moves had found in r²SCAN and HSE06, without strain and with an older build. HSE06 relaxed the atoms to 0.005 eV/Å without strain, and to 0.01 at each strain of the series. DD-r²SCAN and r²SCAN each moved the atoms again, without strain. Each method has its own lattice and elastic constants, and its cutoff's middle is 510 eV in HSE06, 570 eV in DD-r²SCAN and 570 eV in r²SCAN. DD-r²SCAN is a dielectric-dependent global hybrid on r²SCAN, whose 33.8% of exact exchange is the inverse of r²SCAN's optical permittivity. G₀W₀ gives only the slope of the host's gap, on r²SCAN's orbitals and lattice and among 6×6×4 k-points. Each relaxed cell was searched for lower electronic states. A strained one starts from the unstrained structure and magnetic order, so another form may come lower under strain. Dipoles come from the stress less the perfect supercell's, averaged over the defect's own symmetry. Charged formation energies have Kumagai and Oba's correction, with r²SCAN's static permittivity and its slope in the strain. Their dipoles take the band edge's own slope, in place of the program's estimated offset.", "known_error": "Against measurements, and as a share of their mean size, HSE06 missed the volumes of 12 dopants in Si, Ge, GaAs and diamond by 20% on average, the pressure shifts of 16 levels in Si, Ge, GaAs and InP by 19%, and the traceless dipoles of 6 defects in Si and diamond by 26%, with every clear sign right. Most of those levels' shifts are largely the band's own. No other host was checked, and so no oxide or nitride.", "definitions": "Strain and stress are positive in tension. The conventional cell's a lies along x and its b in the plane of x and y, and tensors are listed as xx, yy, zz, yz, xz and xy. The elastic dipole is minus the formation energy's slope in the strain, with the atoms' chemical potentials fixed. The relaxation volume is that energy's slope in the pressure, where 1 Å³ is 6.24 meV/GPa. It's the crystal's change of volume at a fixed number of sites. An atom's listed neighbours are only its nearest, and may leave out bonds that are over about a tenth longer. A charged defect's values depend on where its electrons go, and have the Fermi level tied to the valence band's top unless they name the conduction band. Where a strain splits either edge, dipoles and slopes take its mean, while the series takes the highest valence state and the lowest conduction one. Under biaxial strain the crystal is a film on the named plane with a free face, and under uniaxial stress a bar along the named direction with free sides, both by linear elasticity. Slopes are for the printed orientation under each equivalent plane or direction. The series takes at each sign the one that lowers the energy most, as if the defect could turn. Each charge is oriented and turned by itself, so the difference of two charges' printed slopes needn't be a level's. The values hold only for the printed form and its copies under the host's symmetry. Any form on an unlike site or along an unlike bond (basal instead of along c, or the reverse) wasn't strained, though it can lie close in energy and have slopes of the other sign.", "notes": ["At the charge +2: In the search this pair lay above its separated parts at every Fermi level, so it isn't bound, and would last only while they can't move.", "By the search it can also take the charge -4, at which it wasn't strained."], "host_crystal": {"space_group": "P6_3mc", "a_b_c_Å": {"HSE06": [2.684, 2.684, 4.357], "DD-r²SCAN": [2.669, 2.669, 4.333], "r²SCAN": [2.691, 2.691, 4.371]}, "volume_per_atom_Å3": {"HSE06": 6.8, "DD-r²SCAN": 6.68, "r²SCAN": 6.85}, "bulk_modulus_GPa": {"HSE06": 228, "DD-r²SCAN": 240, "r²SCAN": 225}, "elastic_constants_in_HSE06_GPa": {"C11": 464, "C12": 128, "C13": 91, "C33": 503, "C44": 150, "C66": 168}, "band_gap_eV": {"HSE06": 9.65, "DD-r²SCAN": 12.01, "r²SCAN": 8.56}, "gap_under_pressure_meV_per_GPa": {"HSE06": 50.0, "DD-r²SCAN": 50.8, "r²SCAN": 49.3, "G₀W₀": 54.0}, "dipole_to_add_per_unit_charge_for_the_conduction_band_in_HSE06_eV": [12.8, 12.8, 8.6, 0.0, 0.0, 0.0]}, "states": [{"charge": 2, "net_spin_μB": 0, "structure_in_HSE06": {"point_group_within_0.1_Å": "m", "in_words": "One H lies between the sites, with 1 O at 0.95 Å. One F has 1 Be at 1.62 Å and 2 Be at 1.78 Å, and lies on a site of O, which in the perfect crystal has 4 neighbours at a mean 1.64 Å. One Be lies between the sites, with 3 O at 1.57 to 1.65 Å, 1 F at 1.62 Å and 1 H at 1.84 Å. A site of Be, which in the perfect crystal has 4 neighbours at a mean 1.64 Å, is empty, with 1 F at 1.60 Å, 2 O at 1.65 Å and 1 O at 1.83 Å from its middle. The host's other largest moves are Be by 0.68 Å.", "nearest_atoms_Å": ["Be 0.00 -0.34 -0.82", "H 0.00 -0.51 1.02", "F 0.00 1.20 -0.33", "O 0.00 -0.35 1.96", "O -1.34 -1.09 -0.46", "O 1.34 -1.09 -0.46", "O 0.00 -0.33 -2.47", "Be 1.47 2.06 0.19", "Be -1.47 2.06 0.19", "Be 0.00 1.27 -2.73"]}, "Bader_charges_and_volumes_in_HSE06": "H +0.58 e and 1.4 Å³; F -0.93 e and 11.0 Å³; Be +1.75 e and 1.3 Å³; the perfect host's Be +1.75 e and 1.4 Å³; the perfect host's O -1.75 e and 12.2 Å³", "elastic_dipole_eV": {"HSE06": [6.8, 4.8, 20.7, 0.5, 0.0, 0.0], "DD-r²SCAN": [6.8, 4.7, 20.7, 0.5, 0.0, 0.0], "r²SCAN": [6.6, 4.5, 20.9, 0.4, 0.0, 0.0]}, "relaxation_volume_Å3": {"HSE06": 7.6, "DD-r²SCAN": 7.1, "r²SCAN": 7.6}, "relaxation_volume_with_the_Fermi_level_at_the_conduction_band_Å3": {"HSE06": 23.6, "DD-r²SCAN": 23.4, "r²SCAN": 23.4}, "slopes_of_the_formation_energy": {"meV_per_%_of_biaxial_strain": {"(0 0 1)": {"HSE06": -42, "DD-r²SCAN": -41, "r²SCAN": -38}}, "meV_per_%_of_strain_under_uniaxial_stress": {"[1 0 0]": {"HSE06": -28, "DD-r²SCAN": -29, "r²SCAN": -27}, "[1 1 0], [0 1 0]": {"HSE06": -9, "DD-r²SCAN": -9, "r²SCAN": -8}}}}, {"charge": 0, "net_spin_μB": 0, "structure_in_HSE06": {"point_group_within_0.1_Å": "m", "in_words": "One F has 2 Be at 1.55 Å, and lies 0.58 Å from a site of O, which in the perfect crystal has 4 neighbours at a mean 1.64 Å. One H lies between the sites, with 2 Be at 1.38 Å.", "nearest_atoms_Å": ["F 0.00 -0.76 -0.55", "H 0.00 0.76 0.55", "Be 1.37 0.66 0.46", "Be -1.37 0.66 0.46", "Be 0.00 -2.04 0.31", "Be 0.00 -0.38 -2.06"]}, "Bader_charges_and_volumes_in_HSE06": "F -0.94 e and 9.9 Å³; H -0.78 e and 5.5 Å³", "elastic_dipole_eV": {"HSE06": [7.3, 14.0, 12.4, 3.6, 0.0, 0.0], "DD-r²SCAN": [7.3, 14.7, 12.8, 3.8, 0.0, 0.0], "r²SCAN": [7.0, 14.1, 12.3, 3.6, 0.0, 0.0]}, "relaxation_volume_Å3": {"HSE06": 7.9, "DD-r²SCAN": 7.8, "r²SCAN": 7.9}, "slopes_of_the_formation_energy": {"meV_per_%_of_biaxial_strain": {"(0 0 1)": {"HSE06": -169, "DD-r²SCAN": -175, "r²SCAN": -168}}, "meV_per_%_of_strain_under_uniaxial_stress": {"[1 0 0]": {"HSE06": -22, "DD-r²SCAN": -20, "r²SCAN": -19}, "[1 1 0], [0 1 0]": {"HSE06": -84, "DD-r²SCAN": -89, "r²SCAN": -85}}}}, {"charge": -2, "net_spin_μB": 0, "structure_in_HSE06": {"point_group_within_0.1_Å": "m", "in_words": "One F lies between the sites, with 1 Be at 1.46 Å and 1 Be at 1.75 Å. One H lies between the sites, with 3 Be at 1.40 to 1.48 Å. A site of O, which in the perfect crystal has 4 neighbours at a mean 1.64 Å, is empty, with 2 Be at 1.44 to 1.47 Å, 1 Be at 1.70 Å and 1 Be at 2.09 Å from its middle. The host's other largest moves are Be by 0.48 Å, Be by 0.45 Å and Be by 0.30 Å.", "nearest_atoms_Å": ["F -0.01 -0.21 -0.80", "H 0.01 0.83 0.94", "Be 1.09 0.04 0.53", "Be -1.11 0.09 0.52", "Be 0.00 -0.55 -2.22", "Be 0.00 2.23 0.43", "Be 0.01 -2.15 0.61", "Be 0.00 -0.71 2.11"]}, "elastic_dipole_eV": {"HSE06": [18.2, 19.3, 27.8, -5.9, 0.0, 0.0], "DD-r²SCAN": [18.8, 19.9, 29.0, -6.1, 0.0, 0.0], "r²SCAN": [18.0, 19.1, 27.3, -5.9, 0.0, 0.0]}, "relaxation_volume_Å3": {"HSE06": 15.3, "DD-r²SCAN": 15.0, "r²SCAN": 15.3}, "relaxation_volume_with_the_Fermi_level_at_the_conduction_band_Å3": {"HSE06": -0.7, "DD-r²SCAN": -1.3, "r²SCAN": -0.5}, "slopes_of_the_formation_energy": {"meV_per_%_of_biaxial_strain": {"(0 0 1)": {"HSE06": -275, "DD-r²SCAN": -284, "r²SCAN": -276}}, "meV_per_%_of_strain_under_uniaxial_stress": {"[1 0 0]": {"HSE06": -96, "DD-r²SCAN": -100, "r²SCAN": -97}, "[1 1 0], [0 1 0]": {"HSE06": -107, "DD-r²SCAN": -110, "r²SCAN": -108}}}}], "levels": [{"transition": "(+2/0)", "above_the_valence_band_eV": {"HSE06": 4.36, "DD-r²SCAN": 5.55, "r²SCAN": 3.5}, "growth_of_its_distance_from_the_valence_band_meV_per_GPa": {"HSE06": 1, "DD-r²SCAN": 2, "r²SCAN": 1}, "growth_of_its_distance_from_the_conduction_band_meV_per_GPa": {"HSE06": 49, "DD-r²SCAN": 49, "r²SCAN": 48}}, {"transition": "(0/-2)", "above_the_valence_band_eV": {"HSE06": 8.54, "DD-r²SCAN": 9.98, "r²SCAN": 7.78}, "growth_of_its_distance_from_the_valence_band_meV_per_GPa": {"HSE06": 23, "DD-r²SCAN": 23, "r²SCAN": 23}, "growth_of_its_distance_from_the_conduction_band_meV_per_GPa": {"HSE06": 27, "DD-r²SCAN": 28, "r²SCAN": 26}}], "agreement_of_the_methods": "Each of the defect's volumes and slopes has 3 methods. Of the 17 that aren't close to zero, they agree on every sign, and their range is a median 4% of the largest size. They agree on the order of the charges' volumes.", "series_in_HSE06": {"hydrostatic_pressure": {"volume_change_%": [-1.5, 0.0, 1.5], "pressure_GPa": [3.52, 0.0, -3.31], "band_gap_eV": [9.822, 9.65, 9.482], "charge_+2": {"change_in_formation_energy_meV": [161, 0, -164], "the_same_at_the_conduction_band_meV": [505, 0, -500], "mean_distance_from_H_to_its_1_nearest_O_Å": [0.955, 0.955, 0.955], "mean_distance_from_F_to_its_3_nearest_Be_Å": [1.712, 1.725, 1.737]}, "charge_0": {"change_in_formation_energy_meV": [169, 0, -168], "mean_distance_from_F_to_its_2_nearest_Be_Å": [1.547, 1.55, 1.553], "mean_distance_from_H_to_its_2_nearest_Be_Å": [1.37, 1.378, 1.385]}, "charge_-2": {"change_in_formation_energy_meV": [327, 0, -326], "mean_distance_from_F_to_its_1_nearest_Be_Å": [1.452, 1.456, 1.459], "mean_distance_from_H_to_its_3_nearest_Be_Å": [1.425, 1.429, 1.437]}, "(+2/0)_above_the_valence_band_eV": [4.364, 4.36, 4.358], "(0/-2)_above_the_valence_band_eV": [8.623, 8.545, 8.465]}, "biaxial_strain_on_(0 0 1)": {"strain_%": [-2.0, -1.0, 0.0, 1.0, 2.0], "stress_GPa": [-12.24, -5.85, 0.0, 5.35, 10.21], "volume_change_per_unit_strain": 1.64, "band_gap_eV": [9.956, 9.838, 9.65, 9.426, 9.205], "rise_of_the_valence_top_beyond_its_mean_slope_meV": [127, 33, 0, -5, -15], "charge_+2": {"change_in_formation_energy_meV": [327, 104, 0, -53, -125], "the_same_at_the_conduction_band_meV": [939, 481, 0, -501, -1015], "mean_distance_from_H_to_its_1_nearest_O_Å": [0.955, 0.955, 0.955, 0.955, 0.955], "mean_distance_from_F_to_its_3_nearest_Be_Å": [1.684, 1.704, 1.725, 1.746, 1.769]}, "charge_0": {"change_in_formation_energy_meV": [314, 163, 0, -174, -358], "mean_distance_from_F_to_its_2_nearest_Be_Å": [1.549, 1.55, 1.55, 1.55, 1.551], "mean_distance_from_H_to_its_2_nearest_Be_Å": [1.352, 1.364, 1.378, 1.391, 1.406]}, "charge_-2": {"change_in_formation_energy_meV": [252, 198, 0, -281, -583], "mean_distance_from_F_to_its_1_nearest_Be_Å": [1.449, 1.452, 1.456, 1.46, 1.463], "mean_distance_from_H_to_its_3_nearest_Be_Å": [1.412, 1.422, 1.429, 1.44, 1.443]}, "(+2/0)_above_the_valence_band_eV": [4.354, 4.39, 4.36, 4.3, 4.244], "(0/-2)_above_the_valence_band_eV": [8.514, 8.562, 8.545, 8.491, 8.432]}, "uniaxial_stress_along_[1 0 0]_unless_another_is_named": {"strain_%": [-1.0, 0.0, 1.0], "stress_GPa": [-4.33, 0.0, 4.08], "volume_change_per_unit_strain": 0.62, "band_gap_eV": [9.714, 9.65, 9.565], "rise_of_the_valence_top_beyond_its_mean_slope_meV": [18, 0, -1], "charge_+2": {"direction": ["[1 1 0]", null, "[1 0 0]"], "change_in_formation_energy_meV": [43, 0, -33], "the_same_at_the_conduction_band_meV": [171, 0, -203], "mean_distance_from_H_to_its_1_nearest_O_Å": [0.955, 0.955, 0.955], "mean_distance_from_F_to_its_3_nearest_Be_Å": [1.717, 1.725, 1.733]}, "charge_0": {"direction": ["[1 0 0]", null, "[1 1 0]"], "change_in_formation_energy_meV": [19, 0, -90], "mean_distance_from_F_to_its_2_nearest_Be_Å": [1.547, 1.55, 1.55], "mean_distance_from_H_to_its_2_nearest_Be_Å": [1.363, 1.378, 1.378]}, "charge_-2": {"direction": ["[1 0 0]", null, "[1 1 0]"], "change_in_formation_energy_meV": [56, 0, -111], "mean_distance_from_F_to_its_1_nearest_Be_Å": [1.454, 1.456, 1.457], "mean_distance_from_H_to_its_3_nearest_Be_Å": [1.429, 1.429, 1.433]}, "(+2/0)_above_the_valence_band_eV": [4.349, 4.36, 4.332], "(0/-2)_above_the_valence_band_eV": [8.563, 8.545, 8.534]}}, "run_times": ["HSE06 relaxation and search for lower states of the perfect supercell, in the DFT code (224 atoms): 24 s on one H200.", "HSE06 relaxation and search for lower states, in the DFT code, 3 runs (225 atoms): 25 to 32 s each on one H100.", "HSE06 relaxations and searches for lower states under strain of the perfect supercell, in the DFT code, 4 runs (224 atoms): 33 to 66 s each on one H200.", "HSE06 relaxations and searches for lower states under strain, in the DFT code, 3 runs (225 atoms): 152 to 173 s each on one H100.", "DD-r²SCAN relaxation and search for lower states of the perfect supercell, in the DFT code (224 atoms): 37 s on one H200.", "DD-r²SCAN relaxation and search for lower states, in the DFT code, 3 runs (225 atoms): 37 to 38 s each on one H100.", "r²SCAN relaxation and search for lower states of the perfect supercell, in the DFT code (224 atoms): 176 s on 8 vCPUs (AMD EPYC).", "r²SCAN relaxation and search for lower states, in the DFT code, 3 runs (225 atoms): 100 to 233 s each on 8 vCPUs (AMD EPYC, Intel Xeon)."]}